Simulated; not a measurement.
{"property": "segregation of a dopant, solute or vacancy to a planar fault", "host": "IrAl", "host_structure": "B2", "fault": "antiphase boundary on (1 1 0), with a shift of 1/2[1 -1 1]", "guest": "Nb on a site of Ir", "series": ["Guests on sites of Ir at the antiphase boundary on (1 1 0), with a shift of 1/2[1 -1 1] in B2 IrAl"], "definition": "A segregation energy is that of the cell with the guest at a site, less that with it at the reference, 11.7 Å from the fault's middle. A negative one means that the fault binds the guest. As the clean fault relaxed, its two sides moved 0.7 Å sideways from the ideal structure's.", "method": "r²SCAN, with plane waves and PAW, in a fixed periodic cell of 132 sites, in which the faults lie 23 Å apart and the guest 8.5 Å from its images. The learned potential PET-MAD, which knows no charge, relaxed 15 starts, with the guest or its neighbours pushed off each site. r²SCAN relaxed every atom, from each ideal site, keeping each start's symmetry. The plane waves faded out smoothly about a cutoff of 570 eV, with Gaussian smearing of 0.2 eV, and energies are taken to zero width. It was relaxed on 3×3×1 k-points, and its energy is on 9×8×2. The DFT code's search for lower electronic states ran on each final structure, on the coarser mesh, and included magnetic ones. PBEsol and RPBE repeated the main sites as single points on r²SCAN's structures, at 330 and 330 eV. The structures were scaled by 0.999 for PBEsol and 1.013 for RPBE, which brings the pure host to that functional's own volume. There is no spin–orbit coupling, and no vibration or temperature. Neighbours are listed out to 3.16 Å, or to 1.22 times the nearest one's distance if that is more. The ideal sites, and any forms of the potential's, were relaxed both from a moment of 2 μB on the guest and from none.", "known_errors": "These segregation energies haven't been checked against measurements. Wider or longer cells, or denser k-meshes, moved the energies of ten substitutional solutes in nonmagnetic elemental metals by 0.005 eV (5%) on average, and at most by 0.02. Larger cells weren't tried in compounds. A search with three times the starts and no symmetry changed one of 13 cases drawn at random, none of them an interstitial, by over 0.01 eV. That was Ni in TiN, by 0.06, which can leave its site in several directions. A metal's expansion is an estimate, corrected by the finer mesh's stress and a guessed stiffness, and can differ by 0.05 Å from its relaxed structure's.", "doubts": ["Some of these results are doubtful; see the notes after them."], "segregation_energy_on_the_site_nearest_the_fault's_middle_eV": {"r2SCAN": -0.659, "PBEsol": -0.821, "RPBE": -0.698}, "sites": [{"height_ang": 1.15, "segregation_energy_eV": {"r2SCAN": -0.659, "PBEsol": -0.821, "RPBE": -0.698}, "r2SCAN": {"without_the_guest": {"neighbours_ang": "2 Al at 2.535, 1 Al at 2.554, 2 Al at 2.563, 2 Al at 2.625, 1 Ir at 2.917, 4 Ir at 2.994, 1 Ir at 3.076", "bader_charge_e": -2.39}, "neighbours_ang": "2 Al at 2.655, 1 Ir at 2.669, 1 Ir at 2.674, 1 Al at 2.683, 2 Al at 2.769, 2 Al at 2.776, 1 Ir at 2.892, 1 Ir at 2.901, 1 Ir at 3.037, 1 Ir at 3.191", "move_off_the_site_ang": 0.31, "bader_charge_e": 0.38, "moment_muB": 0.24, "segregation_on_the_coarser_mesh_eV": -0.763}}, {"height_ang": 3.26, "segregation_energy_eV": {"r2SCAN": 0.312}, "r2SCAN": {"without_the_guest": {"neighbours_ang": "2 Al at 2.547, 2 Al at 2.590, 2 Al at 2.597, 2 Al at 2.670, 1 Ir at 2.917, 1 Ir at 2.967, 3 Ir at 2.994, 1 Ir at 3.076", "bader_charge_e": -2.28}, "neighbours_ang": "2 Al at 2.663, 2 Al at 2.671, 2 Al at 2.678, 2 Al at 2.710, 1 Ir at 2.821, 2 Ir at 2.981, 1 Ir at 3.017, 1 Ir at 3.036, 1 Ir at 3.048", "move_off_the_site_ang": 0.09, "bader_charge_e": 0.2, "moment_muB": 1.4, "segregation_on_the_coarser_mesh_eV": 0.255}}, {"height_ang": 5.36, "segregation_energy_eV": {"r2SCAN": 0.171}, "r2SCAN": {"without_the_guest": {"neighbours_ang": "2 Al at 2.567, 4 Al at 2.593, 2 Al at 2.641, 1 Ir at 2.967, 1 Ir at 2.980, 4 Ir at 2.994", "bader_charge_e": -2.27}, "neighbours_ang": "5 Al at 2.657, 1 Al at 2.660, 2 Al at 2.688, 1 Ir at 2.947, 3 Ir at 2.983, 1 Ir at 3.021, 1 Ir at 3.027", "move_off_the_site_ang": 0.04, "bader_charge_e": 0.06, "moment_muB": 1.49, "segregation_on_the_coarser_mesh_eV": 0.151}}, {"height_ang": 9.58, "segregation_energy_eV": {"r2SCAN": 0.023}, "r2SCAN": {"without_the_guest": {"neighbours_ang": "4 Al at 2.590, 2 Al at 2.593, 2 Al at 2.604, 2 Ir at 2.986, 4 Ir at 2.993", "bader_charge_e": -2.31}, "neighbours_ang": "6 Al at 2.653, 2 Al at 2.664, 2 Ir at 2.987, 2 Ir at 2.998, 2 Ir at 3.006", "move_off_the_site_ang": 0.0, "bader_charge_e": -0.03, "moment_muB": 1.46, "segregation_on_the_coarser_mesh_eV": 0.022}}, {"height_ang": 11.69, "role": "the reference", "stands_at_eV": 0.0, "r2SCAN": {"without_the_guest": {"neighbours_ang": "8 Al at 2.594, 2 Ir at 2.987, 4 Ir at 2.993", "bader_charge_e": -2.31}, "neighbours_ang": "4 Al at 2.651, 4 Al at 2.657, 2 Ir at 2.988, 4 Ir at 3.004", "move_off_the_site_ang": 0.0, "bader_charge_e": -0.04, "moment_muB": 1.45}}], "relaxation_volume_at_the_reference_from_the_cell's_pressure_r2SCAN_ang3": 6.2, "clean_fault_r2SCAN": {"energy_mJ_per_m2": 576, "expansion_along_the_normal_ang": 0.19, "volume_for_each_site_ang3": 13.52}, "perfect_crystal_r2SCAN": {"space_group": "Pm-3m (221)", "unstrained_cell_to_which_the_indices_refer": {"a_ang": 2.994, "b_ang": 2.994, "c_ang": 2.994, "alpha": 90.0, "beta": 90.0, "gamma": 90.0}, "bulk_modulus_at_fixed_shape_and_sites_GPa": 250}, "structures_r2SCAN": {"about": "The atoms are those nearest the guest, in Å from it, with z along the fault's normal.", "cell_ang": [[0.0, 8.467, 0.0], [-8.981, 0.0, 0.0], [-1.497, 0.723, 23.471]], "at_a_height_of_1.15_ang": ["Nb 0.000 0.000 0.000", "Al -1.627 -2.089 0.166", "Al 1.635 -2.087 0.164", "Ir -1.466 -0.738 -2.105", "Ir 1.472 -0.742 -2.106", "Al 0.001 1.501 -2.223", "Al -1.470 2.342 0.112", "Al 1.478 2.340 0.113", "Al -1.505 0.115 2.328", "Al 1.511 0.115 2.327", "Ir -2.876 0.207 0.225", "Ir 2.885 0.206 0.227", "Ir 0.005 -1.963 2.317", "Ir 0.004 2.196 2.315", "Al 0.001 -2.859 -2.067", "Al 2.981 1.374 -2.070", "Al -2.979 1.376 -2.071", "Ir 0.006 -4.012 0.229", "Al 0.002 -0.678 -4.227", "Ir -3.007 -2.014 2.354", "Ir 3.014 -2.013 2.354", "Ir -2.994 2.214 2.332", "Ir 1.516 3.492 -2.197", "Ir -1.517 3.494 -2.196", "Ir 3.002 2.214 2.332", "Ir 0.004 0.090 4.456", "Al -3.023 -2.875 -2.095", "Al 3.025 -2.876 -2.094", "Ir -1.510 1.425 -4.301", "Ir 1.512 1.426 -4.300"], "at_the_reference": ["Nb 0.000 0.000 0.000", "Al -1.531 2.164 0.000", "Al -1.532 -2.164 0.000", "Al 1.532 2.164 0.000", "Al 1.531 -2.164 0.000", "Al -1.530 -0.002 2.173", "Al 1.530 0.002 -2.173", "Al -1.530 0.002 -2.173", "Al 1.530 -0.002 2.173", "Ir 2.988 0.000 0.000", "Ir -2.988 0.000 0.000", "Ir 0.000 -2.121 -2.125", "Ir 0.000 2.121 2.125", "Ir 0.000 2.123 -2.126", "Ir 0.000 -2.123 2.126", "Ir 0.000 -4.234 0.000", "Ir 0.000 0.005 -4.247", "Ir 0.000 -0.005 4.247", "Ir -3.003 2.126 2.129", "Ir 3.003 -2.126 -2.129", "Ir 3.004 2.126 2.129", "Ir -3.004 -2.126 -2.129", "Ir -3.003 -2.129 2.129", "Ir 3.003 2.129 -2.129", "Ir -3.003 2.130 -2.129", "Ir 3.003 -2.130 2.129"]}, "notes_on_the_results": {"doubts": ["The guest's moment differs by over 1 μB between sites, so their energies are of unlike magnetic states.", "Every method takes the structures that r²SCAN prefers. At one or more sites, PBEsol and RPBE prefer another form or spin, so from their own lowest structures their energies would differ."]}, "run_times": ["r²SCAN relaxation of the perfect crystal, in the DFT code (2 atoms): 17 s on 8 vCPUs (AMD EPYC).", "a search of a boundary's structures on the learned potential PET-MAD (22 atoms): 32 s on 16 vCPUs (AMD EPYC).", "r²SCAN relaxation of a fault, with single points of it and of the perfect crystal, in the DFT code (22 atoms): 722 s on 16 vCPUs (AMD EPYC).", "a search of a guest's sites and forms on the learned potential PET-MAD (132 atoms): 56 s on 16 vCPUs (AMD EPYC).", "r²SCAN runs of the wide cell without a guest, in the DFT code, 2 runs (132 atoms): 408 to 1,190 s each on 16 vCPUs (Intel Xeon, Intel Xeon 6975P-C).", "r²SCAN relaxation and single point of a guest at one site, in the DFT code, 3 runs (132 atoms): 1,402 to 2,879 s each on 32 vCPUs (AMD EPYC, AMD EPYC 9755, Intel Xeon 6975P-C).", "r²SCAN relaxation and single point of a guest at one site, in the DFT code, 7 runs (132 atoms): 78 to 251 s each on one H100.", "PBEsol search for the perfect crystal's volume, in the DFT code (2 atoms): 5 s on 8 vCPUs (AMD EPYC).", "PBEsol single points on r²SCAN's structures, in the DFT code (132 atoms): 943 s on 16 vCPUs (Intel Xeon 6975P-C).", "PBEsol single points on r²SCAN's structures, in the DFT code, 2 runs (132 atoms): 36 to 44 s each on one H100.", "RPBE search for the perfect crystal's volume, in the DFT code (2 atoms): 6 s on 8 vCPUs (AMD EPYC).", "RPBE single points on r²SCAN's structures, in the DFT code (132 atoms): 1,036 s on 16 vCPUs (Intel Xeon 6975P-C).", "RPBE single points on r²SCAN's structures, in the DFT code, 2 runs (132 atoms): 41 to 42 s each on one H100."]}